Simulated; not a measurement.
{"material": "Ibam Ba₂ZnSb₂(010) on Pnma SrGd₂O₄(001)", "family": "junctions of semiconductors and insulators", "design": {"substrate": "SrGd2O4", "film": "Ba2ZnSb2", "fit": 1}, "method": "One abrupt interface between two stoichiometric slabs in vacuum, at 0 K, with the film strained to the substrate. Indices are on the axes of each space group's standard setting. Each crystal was relaxed beforehand in r²SCAN+rVV10 in VASP. The learned potential PET-MAD ranked its faces and endings, and with D3 chose the arrangement, and but for magnetic metals and some other magnets set the film's thinning and inner displacements and each slab's far face, which DFT holds as they are. r²SCAN+rVV10 in our DFT code (PAW, 480 eV, dipole correction) relaxed up to 6 Å on each side of the interface, and the same atoms of each slab alone, for up to three pairs of endings. The values are those of the pair with the highest work of separation less the cost of its two cuts, which is the potential's less what the bare slabs gain in DFT. Band edges are those of the unstrained bulk crystals in HSE06, plus any spin–orbit shift from r²SCAN in VASP, lined up by the atoms' potentials in each slab's middle, and followed to the interface along any field there.", "check_against_measurements": {"summary": "The valence offsets were compared with published measurements on 103 pairs, whatever face was measured, and the conduction offsets on 40, many of them derived from measured gaps. They were 0.91 and 0.93 eV off (root mean square). Half of the valence offsets were within 0.38 eV, but 19 missed by over 1 eV, and the worst by 3.9 eV. Sorted afterwards, those with a face that is said to be made neutral by a partly filled plane, or with a warning of a field, did no better than predicting no change, and those with a gap of over 6 eV were about 1.2 eV off. The work and the dipole are unchecked. About a fifth of the library was added after this comparison: most of its magnets, ordered alloys and semimetals, every crystal of over 24 atoms, and those with Pr, Nd or a noble gas.", "properties": {"valence offset": {"bar": "missed, with a mean error in a change of 0.92 eV, against a bar of 0.35 and 1.76 for predicting no change", "least_change_taken_as_resolved": "0.95 eV"}, "conduction offset": {"bar": "missed, with a mean error in a change of 0.70 eV, against a bar of 0.35 and 1.42 for predicting no change", "least_change_taken_as_resolved": "0.95 eV"}}}, "known_limit": "Where our DFT code holds a lanthanide's 4f shell in the core, it uses pslibrary's PAW files with an added f projector. That projector was set by agreement with VASP, so a repeat in VASP isn't wholly independent. Our DFT code often warns that a k-mesh, which is shifted off Γ, lacks the crystal's symmetry. For 107 bulk crystals with that warning, the HSE06 gaps were within 0.1 eV of VASP's. Its effect on the slabs is untested.", "warnings": ["The 4f electrons of Gd are held in the core, as for a trivalent atom, by pslibrary's PAW files with an added f projector that was set by agreement with VASP.", "Only those faces of SrGd₂O₄ that have small cells were tried, so it may have one of lower energy.", "Nothing tests how far the two crystals would react in time, or whether this interface could be grown. Other faces, endings or oxygen contents can give very different values."], "substrate": {"formula": "SrGd2O4", "space_group": "Pnma", "lattice_lengths_A": [10.054, 3.45, 11.98], "face": "(001)", "cells_in_the_ending": 1, "outer_planes_before_relaxing": "O, O at 0.4 Å, Sr at 0.8 Å, Gd₂ at 1.3 Å", "on_the_relaxed_bare_face": "each element's outermost atom lies at a depth of 0.0 Å for O, 0.8 Å for Sr and 0.9 Å for Gd", "hse06_gap_eV": 5.09, "r2scan_rvv10_gap_without_spin_orbit_coupling_eV": 4.07, "spin_orbit_coupling_included": true, "bare_ionisation_energy_eV": 6.23, "bare_electron_affinity_eV": 1.14}, "film": {"formula": "Ba2ZnSb2", "space_group": "Ibam", "lattice_lengths_A": [7.205, 14.174, 6.968], "face": "(010)", "cells_in_the_ending": 1, "outer_planes_before_relaxing": "Ba₂, Sb₂ at 0.4 Å, Zn₂ at 1.9 Å", "on_the_relaxed_bare_face": "each element's outermost atom lies at a depth of 0.0 Å for Ba, 0.3 Å for Sb and 1.8 Å for Zn", "note": "The lattice lengths are the unstrained crystal's, and the bare levels the strained film's.", "hse06_gap_eV": 0.62, "r2scan_rvv10_gap_without_spin_orbit_coupling_eV": 0.56, "spin_orbit_coupling_included": true, "bare_ionisation_energy_eV": 3.07, "bare_electron_affinity_eV": 2.45}, "fit": "2 cells of Ba₂ZnSb₂(010) on 3 of SrGd₂O₄(001), with [10-1] along [100], in 104.1 Å² and 248 atoms; the film is strained by +4.1% and −0.4% in the plane and −0.6% along its normal", "values": {"valence_offset_eV": 3.5, "conduction_offset_eV": -0.97, "work_of_separation_J_per_m2": 0.8, "shortest_distance_across_A": 2.57, "interface_dipole_eV": 0.34, "alignment": "straddling (type I), with the lower conduction edge in Ba₂ZnSb₂ and the higher valence edge in Ba₂ZnSb₂"}, "standard_errors": {}, "definitions": {"valence_offset_eV": "The film's valence edge less the substrate's.", "conduction_offset_eV": "The film's conduction edge less the substrate's.", "work_of_separation_J_per_m2": "The energy to part the interface into two relaxed slabs, with the film still strained.", "shortest_distance_across_A": "The shortest distance between an atom of the substrate and one of the film.", "interface_dipole_eV": "How far joining raises the film's levels against the substrate's, from where a common vacuum level puts them."}, "search": ["the learned potential PET-MAD, with D3's dispersion, relaxed 32 placings, and has a work of separation of 0.81 J/m² for this one", "SrGd₂O₄ ends, before relaxing and in one cell of its face, in O, O at 0.4 Å, Sr at 0.8 Å, Gd₂ at 1.3 Å", "Ba₂ZnSb₂ ends, before relaxing and in one cell of its face, in Ba₂, Sb₂ at 0.4 Å, Zn₂ at 1.9 Å", "the potential has no spin, and was given Y in place of Gd"], "other_endings": [], "bonding": "shortest distance across 2.57 Å (Ba–O, the film's atom first); contacts within 1.17 times their covalent radii and 0.7 Å of both atoms' shortest: Ba–O 3.8 per nm² at 2.57–2.76 Å, Sb–Sr 1.9 per nm² at 3.45–3.46 Å, Sb–Gd 2.9 per nm² at 3.52–3.90 Å, Ba–Gd 1.0 per nm² at 3.63 Å", "structure": {"cell_A": [[0.0, 10.054, 0.0], [-10.351, 0.0, 0.0], [0.0, 0.0, 64.0]], "symbols": "O O Sr Gd Gd O O O O Gd Gd Sr O O O O Sr Gd Gd O O O O Gd Gd Sr O O O O Sr Gd Gd O O O O Gd Gd Sr O O O O Sr Gd Gd O O O O Gd Gd Sr O O O O Sr Gd Gd O O O O Gd Gd Sr O O O O Sr Gd Gd O O O O Gd Gd Sr O O O O Sr Gd Gd O O O O Gd Gd Sr O O O O Sr Gd Gd O O O O Gd Gd Sr O O O O Sr Gd Gd O O O O Gd Gd Sr O O O O Sr Gd Gd O O O O Gd Gd Sr O O O O Sr Gd Gd O O O O Gd Gd Sr O O O O Sr Gd Gd O O O O Gd Gd Sr O O Ba Ba Sb Sb Zn Zn Sb Sb Ba Ba Ba Ba Sb Sb Zn Zn Sb Sb Ba Ba Ba Ba Sb Sb Zn Zn Sb Sb Ba Ba Ba Ba Sb Sb Zn Zn Sb Sb Ba Ba Ba Ba Sb Sb Zn Zn Sb Sb Ba Ba Ba Ba Sb Sb Zn Zn Sb Sb Ba Ba Ba Ba Sb Sb Zn Zn Sb Sb Ba Ba Ba Ba Sb Sb Zn Zn Sb Sb Ba Ba", "substrate_atoms": 168, "positions_from_the_learned_potential_A": [[-6.04, 5.3, 7.14], [-4.31, 2.18, 7.77], [-6.04, 7.5, 7.9], [-4.31, 4.38, 8.06], [-6.04, 0.98, 8.26], [-4.31, 9.36, 8.36], [-4.31, 6.48, 9.38], [-6.04, 3.81, 9.75], [-6.04, 0.71, 10.4], [-4.31, 9.22, 10.78], [-6.04, 5.78, 10.83], [-4.31, 2.59, 11.16], [-6.04, 7.95, 11.59], [-4.31, 5.13, 12.03], [-4.31, 0.11, 12.83], [-6.04, 2.87, 13.27], [-4.31, 7.54, 13.63], [-6.04, 0.75, 14.08], [-4.31, 4.19, 14.1], [-6.04, 5.76, 14.47], [-6.04, 8.74, 15.21], [-4.31, 1.31, 15.64], [-4.31, 4.3, 16.37], [-6.04, 5.86, 16.75], [-4.31, 9.31, 16.77], [-6.04, 2.51, 17.21], [-4.31, 7.18, 17.57], [-6.04, 9.95, 18.02], [-6.04, 4.92, 18.82], [-4.31, 2.15, 19.26], [-6.04, 7.54, 19.62], [-4.31, 4.28, 20.07], [-6.04, 0.83, 20.09], [-4.31, 9.33, 20.46], [-4.31, 6.34, 21.2], [-6.04, 3.72, 21.63], [-6.04, 0.73, 22.36], [-4.31, 9.22, 22.74], [-6.04, 5.77, 22.76], [-4.31, 2.51, 23.2], [-6.04, 7.9, 23.56], [-4.31, 5.13, 24.01], [-4.3, 0.1, 24.77], [-6.04, 2.92, 25.27], [-4.33, 7.55, 25.59], [-6.04, 0.75, 25.98], [-4.31, 4.19, 26.06], [-6.02, 5.74, 26.52], [-6.04, 8.84, 27.13], [-4.32, 1.38, 27.45], [-4.24, 4.33, 28.37], [-6.06, 5.88, 28.74], [-4.33, 9.31, 28.63], [-6.04, 2.49, 28.94], [-4.29, 7.11, 29.36], [-5.93, 0.26, 29.79], [-2.59, 5.3, 7.14], [-0.86, 2.18, 7.77], [-2.59, 7.5, 7.9], [-0.86, 4.38, 8.06], [-2.59, 0.98, 8.26], [-0.86, 9.36, 8.36], [-0.86, 6.48, 9.38], [-2.59, 3.81, 9.75], [-2.59, 0.71, 10.4], [-0.86, 9.22, 10.78], [-2.59, 5.78, 10.83], [-0.86, 2.59, 11.16], [-2.59, 7.95, 11.59], [-0.86, 5.13, 12.03], [-0.86, 0.11, 12.83], [-2.59, 2.87, 13.27], [-0.86, 7.54, 13.63], [-2.59, 0.75, 14.08], [-0.86, 4.19, 14.1], [-2.59, 5.76, 14.47], [-2.59, 8.74, 15.21], [-0.86, 1.31, 15.64], [-0.86, 4.3, 16.37], [-2.59, 5.86, 16.75], [-0.86, 9.31, 16.77], [-2.59, 2.51, 17.21], [-0.86, 7.18, 17.57], [-2.59, 9.95, 18.02], [-2.59, 4.92, 18.82], [-0.86, 2.15, 19.26], [-2.59, 7.54, 19.62], [-0.86, 4.28, 20.07], [-2.59, 0.83, 20.09], [-0.86, 9.33, 20.46], [-0.86, 6.34, 21.2], [-2.59, 3.72, 21.63], [-2.59, 0.73, 22.36], [-0.86, 9.22, 22.74], [-2.59, 5.77, 22.76], [-0.86, 2.51, 23.2], [-2.59, 7.9, 23.56], [-0.86, 5.13, 24.01], [-0.85, 0.09, 24.8], [-2.58, 2.89, 25.28], [-0.88, 7.62, 25.6], [-2.58, 0.73, 26.04], [-0.87, 4.22, 25.99], [-2.61, 5.78, 26.36], [-2.61, 8.75, 27.17], [-0.87, 1.31, 27.58], [-0.84, 4.41, 28.27], [-2.56, 6.01, 28.49], [-0.88, 9.39, 29.0], [-2.57, 2.51, 29.01], [-0.85, 7.16, 29.23], [-2.76, 0.21, 29.79], [-9.49, 5.3, 7.14], [-7.76, 2.18, 7.77], [-9.49, 7.5, 7.9], [-7.76, 4.38, 8.06], [-9.49, 0.98, 8.26], [-7.76, 9.36, 8.36], [-7.76, 6.48, 9.38], [-9.49, 3.81, 9.75], [-9.49, 0.71, 10.4], [-7.76, 9.22, 10.78], [-9.49, 5.78, 10.83], [-7.76, 2.59, 11.16], [-9.49, 7.95, 11.59], [-7.76, 5.13, 12.03], [-7.76, 0.11, 12.83], [-9.49, 2.87, 13.27], [-7.76, 7.54, 13.63], [-9.49, 0.75, 14.08], [-7.76, 4.19, 14.1], [-9.49, 5.76, 14.47], [-9.49, 8.74, 15.21], [-7.76, 1.31, 15.64], [-7.76, 4.3, 16.37], [-9.49, 5.86, 16.75], [-7.76, 9.31, 16.77], [-9.49, 2.51, 17.21], [-7.76, 7.18, 17.57], [-9.49, 9.95, 18.02], [-9.49, 4.92, 18.82], [-7.76, 2.15, 19.26], [-9.49, 7.54, 19.62], [-7.76, 4.28, 20.07], [-9.49, 0.83, 20.09], [-7.76, 9.33, 20.46], [-7.76, 6.34, 21.2], [-9.49, 3.72, 21.63], [-9.49, 0.73, 22.36], [-7.76, 9.22, 22.74], [-9.49, 5.77, 22.76], [-7.76, 2.51, 23.2], [-9.49, 7.9, 23.56], [-7.76, 5.13, 24.01], [-7.79, 0.09, 24.79], [-9.49, 2.87, 25.33], [-7.74, 7.6, 25.62], [-9.49, 0.7, 26.07], [-7.76, 4.22, 26.03], [-9.49, 5.8, 26.26], [-9.48, 8.72, 27.24], [-7.75, 1.35, 27.51], [-7.86, 4.37, 28.33], [-9.49, 6.16, 28.34], [-7.71, 9.37, 28.82], [-9.53, 2.59, 28.87], [-7.76, 7.16, 29.14], [-9.41, 0.34, 29.8], [-1.25, 8.74, 56.86], [-1.63, 3.34, 56.86], [-9.47, 5.83, 56.52], [-3.77, 6.25, 56.52], [-1.44, 6.04, 54.94], [-9.2, 3.53, 54.99], [-1.18, 3.74, 53.47], [-1.7, 8.34, 53.46], [-9.46, 0.76, 53.06], [-8.95, 6.29, 53.06], [-1.2, 3.76, 49.9], [-1.69, 8.31, 49.9], [-4.3, 5.82, 49.53], [-8.94, 6.24, 49.53], [-1.44, 1.01, 47.95], [-4.03, 3.52, 48.01], [-1.17, 8.76, 46.43], [-1.71, 3.31, 46.42], [-9.45, 5.79, 46.06], [-8.96, 1.25, 46.06], [-1.2, 8.79, 42.85], [-1.69, 3.28, 42.85], [-9.48, 5.82, 42.49], [-3.76, 6.24, 42.49], [-1.44, 6.03, 40.91], [-9.2, 3.52, 40.96], [-1.17, 3.73, 39.38], [-1.71, 8.34, 39.38], [-9.45, 0.77, 39.01], [-8.96, 6.27, 39.01], [-1.22, 3.81, 35.77], [-1.75, 8.37, 35.87], [-4.29, 5.78, 35.41], [-8.92, 6.18, 35.48], [-1.45, 1.08, 33.85], [-4.0, 3.55, 33.72], [-6.32, 3.88, 32.09], [-1.62, 3.39, 32.21], [-9.45, 6.1, 31.99], [-8.85, 1.06, 32.18], [-6.42, 3.72, 56.86], [-6.8, 8.36, 56.86], [-4.29, 0.81, 56.52], [-8.94, 1.23, 56.52], [-6.62, 1.02, 54.94], [-4.02, 8.56, 54.99], [-6.35, 8.77, 53.47], [-6.88, 3.32, 53.46], [-4.28, 5.79, 53.06], [-3.78, 1.26, 53.06], [-6.37, 8.79, 49.9], [-6.86, 3.28, 49.9], [-9.48, 0.8, 49.53], [-3.76, 1.22, 49.53], [-6.62, 6.03, 47.95], [-9.2, 8.55, 48.01], [-6.35, 3.73, 46.43], [-6.89, 8.34, 46.42], [-4.27, 0.77, 46.06], [-3.79, 6.27, 46.06], [-6.37, 3.76, 42.85], [-6.86, 8.31, 42.85], [-4.3, 0.8, 42.49], [-8.94, 1.22, 42.49], [-6.62, 1.01, 40.91], [-4.03, 8.55, 40.96], [-6.35, 8.76, 39.38], [-6.89, 3.31, 39.38], [-4.27, 5.79, 39.01], [-3.79, 1.25, 39.01], [-6.32, 8.76, 35.89], [-6.82, 3.27, 35.78], [-9.52, 0.84, 35.56], [-3.78, 1.31, 35.38], [-6.63, 6.02, 33.88], [-9.21, 8.55, 34.17], [-1.12, 8.8, 32.55], [-6.89, 8.34, 32.58], [-4.27, 0.61, 31.95], [-3.81, 6.51, 32.04]], "relaxed_positions_A": [[-6.04, 5.3, 7.14], [-4.31, 2.18, 7.77], [-6.04, 7.5, 7.9], [-4.31, 4.38, 8.06], [-6.04, 0.98, 8.26], [-4.31, 9.36, 8.36], [-4.31, 6.48, 9.38], [-6.04, 3.81, 9.75], [-6.04, 0.71, 10.4], [-4.31, 9.22, 10.78], [-6.04, 5.78, 10.83], [-4.31, 2.59, 11.16], [-6.04, 7.95, 11.59], [-4.31, 5.13, 12.03], [-4.31, 0.11, 12.83], [-6.04, 2.87, 13.27], [-4.31, 7.54, 13.63], [-6.04, 0.75, 14.08], [-4.31, 4.19, 14.1], [-6.04, 5.76, 14.47], [-6.04, 8.74, 15.21], [-4.31, 1.31, 15.64], [-4.31, 4.3, 16.37], [-6.04, 5.86, 16.75], [-4.31, 9.31, 16.77], [-6.04, 2.51, 17.21], [-4.31, 7.18, 17.57], [-6.04, 9.95, 18.02], [-6.04, 4.92, 18.82], [-4.31, 2.15, 19.26], [-6.04, 7.54, 19.62], [-4.31, 4.28, 20.07], [-6.04, 0.83, 20.09], [-4.31, 9.33, 20.46], [-4.31, 6.34, 21.2], [-6.04, 3.72, 21.63], [-6.04, 0.73, 22.36], [-4.31, 9.22, 22.74], [-6.04, 5.77, 22.76], [-4.31, 2.51, 23.2], [-6.04, 7.9, 23.56], [-4.31, 5.13, 24.01], [-4.3, 0.1, 24.8], [-6.04, 2.91, 25.22], [-4.33, 7.56, 25.6], [-6.04, 0.76, 26.02], [-4.31, 4.18, 26.1], [-6.02, 5.77, 26.55], [-6.04, 8.82, 27.18], [-4.32, 1.44, 27.48], [-4.23, 4.36, 28.42], [-6.06, 5.9, 28.8], [-4.33, 9.32, 28.7], [-6.04, 2.53, 29.01], [-4.3, 7.16, 29.47], [-5.91, 0.34, 29.86], [-2.59, 5.3, 7.14], [-0.86, 2.18, 7.77], [-2.59, 7.5, 7.9], [-0.86, 4.38, 8.06], [-2.59, 0.98, 8.26], [-0.86, 9.36, 8.36], [-0.86, 6.48, 9.38], [-2.59, 3.81, 9.75], [-2.59, 0.71, 10.4], [-0.86, 9.22, 10.78], [-2.59, 5.78, 10.83], [-0.86, 2.59, 11.16], [-2.59, 7.95, 11.59], [-0.86, 5.13, 12.03], [-0.86, 0.11, 12.83], [-2.59, 2.87, 13.27], [-0.86, 7.54, 13.63], [-2.59, 0.75, 14.08], [-0.86, 4.19, 14.1], [-2.59, 5.76, 14.47], [-2.59, 8.74, 15.21], [-0.86, 1.31, 15.64], [-0.86, 4.3, 16.37], [-2.59, 5.86, 16.75], [-0.86, 9.31, 16.77], [-2.59, 2.51, 17.21], [-0.86, 7.18, 17.57], [-2.59, 9.95, 18.02], [-2.59, 4.92, 18.82], [-0.86, 2.15, 19.26], [-2.59, 7.54, 19.62], [-0.86, 4.28, 20.07], [-2.59, 0.83, 20.09], [-0.86, 9.33, 20.46], [-0.86, 6.34, 21.2], [-2.59, 3.72, 21.63], [-2.59, 0.73, 22.36], [-0.86, 9.22, 22.74], [-2.59, 5.77, 22.76], [-0.86, 2.51, 23.2], [-2.59, 7.9, 23.56], [-0.86, 5.13, 24.01], [-0.85, 0.08, 24.83], [-2.58, 2.88, 25.24], [-0.88, 7.63, 25.61], [-2.58, 0.74, 26.09], [-0.86, 4.2, 26.03], [-2.6, 5.81, 26.38], [-2.6, 8.72, 27.23], [-0.87, 1.36, 27.63], [-0.83, 4.44, 28.31], [-2.56, 6.05, 28.55], [-0.88, 9.42, 29.14], [-2.57, 2.57, 29.08], [-0.84, 7.18, 29.36], [-2.77, 0.3, 29.86], [-9.49, 5.3, 7.14], [-7.76, 2.18, 7.77], [-9.49, 7.5, 7.9], [-7.76, 4.38, 8.06], [-9.49, 0.98, 8.26], [-7.76, 9.36, 8.36], [-7.76, 6.48, 9.38], [-9.49, 3.81, 9.75], [-9.49, 0.71, 10.4], [-7.76, 9.22, 10.78], [-9.49, 5.78, 10.83], [-7.76, 2.59, 11.16], [-9.49, 7.95, 11.59], [-7.76, 5.13, 12.03], [-7.76, 0.11, 12.83], [-9.49, 2.87, 13.27], [-7.76, 7.54, 13.63], [-9.49, 0.75, 14.08], [-7.76, 4.19, 14.1], [-9.49, 5.76, 14.47], [-9.49, 8.74, 15.21], [-7.76, 1.31, 15.64], [-7.76, 4.3, 16.37], [-9.49, 5.86, 16.75], [-7.76, 9.31, 16.77], [-9.49, 2.51, 17.21], [-7.76, 7.18, 17.57], [-9.49, 9.95, 18.02], [-9.49, 4.92, 18.82], [-7.76, 2.15, 19.26], [-9.49, 7.54, 19.62], [-7.76, 4.28, 20.07], [-9.49, 0.83, 20.09], [-7.76, 9.33, 20.46], [-7.76, 6.34, 21.2], [-9.49, 3.72, 21.63], [-9.49, 0.73, 22.36], [-7.76, 9.22, 22.74], [-9.49, 5.77, 22.76], [-7.76, 2.51, 23.2], [-9.49, 7.9, 23.56], [-7.76, 5.13, 24.01], [-7.79, 0.09, 24.81], [-9.49, 2.86, 25.3], [-7.73, 7.61, 25.64], [-9.49, 0.69, 26.14], [-7.76, 4.21, 26.06], [-9.49, 5.83, 26.25], [-9.47, 8.69, 27.31], [-7.75, 1.41, 27.56], [-7.86, 4.4, 28.36], [-9.49, 6.21, 28.38], [-7.7, 9.39, 28.95], [-9.52, 2.65, 28.96], [-7.77, 7.18, 29.28], [-9.39, 0.43, 29.88], [-1.25, 8.81, 56.98], [-1.64, 3.4, 56.98], [-9.47, 5.9, 56.64], [-3.77, 6.32, 56.64], [-1.45, 6.11, 55.06], [-9.21, 3.6, 55.11], [-1.18, 3.8, 53.58], [-1.71, 8.41, 53.58], [-9.47, 0.83, 53.18], [-8.96, 6.35, 53.18], [-1.21, 3.82, 50.01], [-1.69, 8.37, 50.01], [-4.31, 5.89, 49.65], [-8.94, 6.31, 49.65], [-1.45, 1.07, 48.07], [-4.04, 3.58, 48.12], [-1.18, 8.82, 46.54], [-1.72, 3.37, 46.54], [-9.46, 5.86, 46.18], [-8.97, 1.31, 46.18], [-1.21, 8.85, 42.97], [-1.69, 3.34, 42.97], [-9.48, 5.89, 42.6], [-3.77, 6.31, 42.6], [-1.45, 6.1, 41.02], [-9.21, 3.58, 41.08], [-1.18, 3.79, 39.5], [-1.72, 8.4, 39.5], [-9.46, 0.83, 39.13], [-8.97, 6.34, 39.13], [-1.25, 3.85, 35.89], [-1.73, 8.41, 35.96], [-4.3, 5.84, 35.51], [-8.96, 6.22, 35.56], [-1.46, 1.12, 33.96], [-4.03, 3.6, 33.85], [-6.35, 3.92, 32.15], [-1.63, 3.45, 32.29], [-9.46, 6.16, 32.02], [-8.87, 1.15, 32.29], [-6.43, 3.78, 56.98], [-6.81, 8.43, 56.98], [-4.3, 0.87, 56.64], [-8.95, 1.29, 56.64], [-6.62, 1.08, 55.06], [-4.03, 8.62, 55.11], [-6.36, 8.83, 53.58], [-6.89, 3.38, 53.58], [-4.29, 5.86, 53.18], [-3.78, 1.33, 53.18], [-6.38, 8.85, 50.01], [-6.87, 3.34, 50.01], [-9.48, 0.86, 49.65], [-3.77, 1.28, 49.65], [-6.62, 6.1, 48.07], [-9.21, 8.61, 48.12], [-6.36, 3.79, 46.54], [-6.9, 8.4, 46.54], [-4.28, 0.83, 46.18], [-3.8, 6.34, 46.18], [-6.38, 3.82, 42.97], [-6.87, 8.37, 42.97], [-4.31, 0.86, 42.6], [-8.94, 1.28, 42.6], [-6.62, 1.07, 41.02], [-4.04, 8.61, 41.08], [-6.36, 8.82, 39.5], [-6.9, 3.37, 39.5], [-4.28, 5.86, 39.13], [-3.8, 1.31, 39.13], [-6.36, 8.82, 35.98], [-6.83, 3.34, 35.9], [-9.52, 0.89, 35.66], [-3.81, 1.35, 35.49], [-6.66, 6.09, 33.97], [-9.22, 8.6, 34.22], [-1.15, 8.85, 32.61], [-6.91, 8.42, 32.63], [-4.26, 0.68, 32.04], [-3.85, 6.54, 32.12]], "largest_force_eV_per_A": 0.018}, "run_times": ["structure search with the learned potential PET-MAD and D3 (248 atoms): 306 s on 16 vCPUs (AMD EPYC).", "r²SCAN+rVV10 potentials and edges of a bulk crystal in our DFT code (28 atoms): 7 s on 16 vCPUs (AMD EPYC).", "HSE06 band edges of a bulk crystal in our DFT code (28 atoms): 85 s on 60 vCPUs (AMD EPYC).", "r²SCAN+rVV10 potentials and edges of a bulk crystal in our DFT code (10 atoms): 10 s on 16 vCPUs (AMD EPYC).", "HSE06 band edges of a bulk crystal in our DFT code (10 atoms): 20 s on 16 vCPUs (AMD EPYC).", "r²SCAN+rVV10 relaxation of a slab in our DFT code, 2 runs (248 atoms): 2,599 to 3,734 s each on 60 vCPUs (Intel Xeon).", "r²SCAN+rVV10 single point of a slab in our DFT code (248 atoms): 722 s on 60 vCPUs (Intel Xeon).", "r²SCAN+rVV10 relaxation of a slab in our DFT code (168 atoms): 1,116 s on 16 vCPUs (AMD EPYC).", "r²SCAN+rVV10 single point of a slab in our DFT code (168 atoms): 515 s on 16 vCPUs (Intel Xeon).", "r²SCAN+rVV10 relaxation of a slab in our DFT code (80 atoms): 55 s on 16 vCPUs (AMD EPYC).", "r²SCAN+rVV10 single point of a slab in our DFT code (80 atoms): 88 s on 16 vCPUs (Intel Xeon)."]}